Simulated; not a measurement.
{"subject": "Diffusion of Mo's own atoms along the Σ3 (112)[1-10] symmetric tilt boundary of Mo (bcc)", "series": ["Solutes and the host's own atoms diffusing along the Σ3 (112)[1-10] symmetric tilt boundary of Mo (bcc), in which the moving element changes", "Diffusion of the host's own atoms along grain boundaries of Mo (bcc), in which the boundary changes", "Diffusion of the host's own atoms along the Σ3 (112)[1-10] symmetric tilt boundary of metals, in which the host changes"], "method": "Plane-wave PAW r²SCAN, at a cutoff of 450 eV, with no spin–orbit coupling, zero-point energy, tunnelling or entropy. The periodic cell has 120 sites and one defect, 8.9 Å from its images. Its size is fixed, as are the atoms at its second boundary, 12.9 Å away. The perfect crystal's cell has 128 sites, and meshes that are about as dense. A learned potential proposed the defect's forms and the hops between them, some of several atoms at once, within about 4.5 Å of the boundary. An optimiser of ours then relaxed on r²SCAN's forces the forms that might be lowest, and the forms and saddles of the lowest routes, aiming at 0.03 eV/Å, on 6 k-points and with a Gaussian smearing of 0.25 eV. Those runs had no spin. Each relaxed hop was traced from end to end, in steps that move no atom by more than about 1 Å, so a short one may have no points but its ends and its top. No frequencies were calculated. Each energy is a single point on 30 k-points, with a search for lower electronic states, extrapolated from a smearing of 0.15 eV. There the program solves a few k-points and interpolates to the rest, and the search's trials take a coarser mesh. The other methods are such single points on r²SCAN's deciding structures, on 30 k-points, scaled to their own volume of Mo: PBEsol (300 eV, lengths × 0.9932) and RPBE (300 eV, lengths × 1.008). Lengths, charges and moments are r²SCAN's. A route is a chain of hops that carries the defect on without end, at least partly along the named direction, and its migration barrier is its highest point over that defect's lowest form. An activation energy adds the cost of forming that defect, with the host's atoms taken from or given to the perfect crystal.", "known_errors": "In random cases without a gap, a second search, twice as hard and on another potential, changed the easiest direction's value by 0.03 eV on average (2% of the mean value), and by over 0.1 eV in 4 of 32, and the other direction's by 0.02 eV on average (1% of the mean value), and by over 0.1 eV in 3 of 32. In tests, mostly of metals' grain boundaries, a new search in a cell of about twice the area changed the easiest direction's value by 0.15 eV on average (8% of the mean value), and by over 0.1 eV in 7 of 12, and the other direction's by 0.13 eV on average (6% of the mean value), and by over 0.1 eV in 3 of 11. One ordered boundary or interface at 0 K isn't a real one, which is more disordered and has many routes.", "lab_check": "This sort missed its lab check, of activation energies in metals. Differences between guests in one metal were off by 0.41 eV, or 148% of their measured size. Differences between metals' self-diffusion were off by 0.50 eV, or 54% of their measured size. Most guests' measurements are of the triple product, which includes segregation, and were compared with the route's top over the guest in the perfect crystal. The median of three of our higher-energy boundaries stood for a polycrystal. Each was taken in its easiest direction, though a real polycrystal needs the harder ones too.", "clean_boundary": {"method": "r²SCAN", "crystal": "bcc", "sigma": 3, "disorientation_deg": 60.0, "energy_J_m2": 0.627, "excess_volume_A": 0.07, "work_of_separation_J_m2": 5.64, "roomiest_hole_radius_A": 1.95, "roomiest_hole_radius_in_the_bulk_A": 1.76, "repeat_in_coincidence_cells": 1, "found_by": "A search of 3,682 trials on interatomic potentials, ranked by the learned PET-MAD, varied the grains' slide, the boundary's number of atoms and its repeat, at the crystal's composition. r²SCAN relaxed the lowest candidates, and this is the lowest of those that ended soundly, or the simplest that ties with it."}, "doubts": ["Some of these results are doubtful; see the notes after them."], "in_the_perfect_crystal": [{"defect": "the Mo vacancy", "searched": {"PET-MAD": {"starts": 5, "forms": 1, "paths": 2}, "r²SCAN": {"forms": 1, "paths": 1}}, "forms": [{"form": "A", "emptiest_Mo_site_before_it_was_emptied": {"neighbours_A": {"Mo": [2.73, 2.73, 2.73, 2.73, 2.73, 2.73, 2.73, 2.73, 3.15, 3.15, 3.15, 3.15, 3.15, 3.15]}, "next_atom_beyond_those_A": 4.46, "Voronoi_volume_A3": 15.6}, "nearest_atom_to_that_site_now_A": 2.71, "over_the_lowest_form_eV": {"r²SCAN": 0.0}}], "formation_energy_eV": {"r²SCAN": 3.06, "PBEsol": 2.98, "RPBE": 2.76}, "main_hops": [{"hop": 1, "between_forms": ["A", "A"], "atoms_that_move_A": [["Mo", 2.7]], "Mo_at_the_top": {"neighbours_A": {"Mo": [2.65, 2.65, 2.66, 2.68, 2.68, 2.69]}, "next_atom_beyond_those_A": 3.27, "Voronoi_volume_A3": 19.3, "Bader_charge_e": 0.13}, "top_over_its_two_ends_eV": {"r²SCAN": [1.35, 1.35]}, "top_over_the_lowest_form_eV": {"r²SCAN": 1.35}}], "lowest_route_in_any_direction": {"hops_in_a_repeat": 1, "repeat_A": 2.74, "highest_hop": 1, "migration_barrier_eV": {"r²SCAN": 1.35, "PBEsol": 1.24, "RPBE": 1.19}}}, {"defect": "the Mo interstitial", "searched": {"PET-MAD": {"starts": 39, "forms": 3, "paths": 282}, "r²SCAN": {"forms": 3, "paths": 6, "further_tops_looked_at": 29}}, "forms": [{"form": "A", "Mo_atom_farthest_off_a_site": {"neighbours_A": {"Mo": [2.22, 2.28, 2.49, 2.63, 2.63, 2.77, 2.78]}, "next_atom_beyond_those_A": 3.04, "Voronoi_volume_A3": 13.9, "from_the_nearest_Mo_site_A": 1.11, "Bader_charge_e": -0.23}, "host_atoms_well_off_their_sites": 2, "over_the_lowest_form_eV": {"r²SCAN": 0.0}}, {"form": "B", "Mo_atom_farthest_off_a_site": {"neighbours_A": {"Mo": [2.22, 2.28, 2.49, 2.63, 2.63, 2.77, 2.77]}, "next_atom_beyond_those_A": 3.03, "Voronoi_volume_A3": 13.9, "from_the_nearest_Mo_site_A": 1.11, "Bader_charge_e": -0.23}, "host_atoms_well_off_their_sites": 2, "over_the_lowest_form_eV": {"r²SCAN": 0.0}}], "formation_energy_eV": {"r²SCAN": 7.97, "PBEsol": 7.82, "RPBE": 7.41}, "main_hops": [{"hop": 1, "between_forms": ["A", "B"], "atoms_that_move_A": [["Mo", 0.72]], "Mo_at_the_top": {"neighbours_A": {"Mo": [2.25, 2.25, 2.54, 2.54, 2.7, 2.7, 2.85, 2.86]}, "next_atom_beyond_those_A": 3.25, "Voronoi_volume_A3": 13.9, "Bader_charge_e": -0.26}, "top_over_its_two_ends_eV": {"r²SCAN": [0.07, 0.07]}, "top_over_the_lowest_form_eV": {"r²SCAN": 0.07}}], "lowest_route_in_any_direction": {"hops_in_a_repeat": 2, "repeat_A": 5.46, "highest_hop": 1, "migration_barrier_eV": {"r²SCAN": 0.07, "PBEsol": 0.05, "RPBE": 0.06}}}], "at_the_boundary": [{"defect": "the Mo vacancy", "searched": {"PET-MAD": {"starts": 20, "forms": 5, "paths": 22}, "r²SCAN": {"forms": 5, "paths": 2}}, "forms": [{"form": "A", "emptiest_Mo_site_before_it_was_emptied": {"height_A": 1.36, "neighbours_A": {"Mo": [2.69, 2.71, 2.71, 2.72, 2.73, 2.73, 2.77, 2.77, 3.13, 3.14, 3.14, 3.17, 3.17]}, "next_atom_beyond_those_A": 3.85, "Voronoi_volume_A3": 15.9}, "nearest_atom_to_that_site_now_A": 2.56, "over_the_lowest_form_eV": {"r²SCAN": 0.0}}, {"form": "B", "emptiest_Mo_site_before_it_was_emptied": {"height_A": 2.61, "neighbours_A": {"Mo": [2.71, 2.71, 2.72, 2.73, 2.73, 2.73, 2.73, 2.76, 3.14, 3.14, 3.14, 3.14, 3.15, 3.19]}, "next_atom_beyond_those_A": 4.44, "Voronoi_volume_A3": 15.6}, "nearest_atom_to_that_site_now_A": 2.66, "over_the_lowest_form_eV": {"r²SCAN": 0.46}}, {"form": "C", "emptiest_Mo_site_before_it_was_emptied": {"height_A": 3.9, "neighbours_A": {"Mo": [2.69, 2.72, 2.72, 2.73, 2.73, 2.73, 2.73, 2.73, 3.13, 3.14, 3.14, 3.15, 3.15, 3.15]}, "next_atom_beyond_those_A": 4.43, "Voronoi_volume_A3": 15.6}, "nearest_atom_to_that_site_now_A": 2.65, "over_the_lowest_form_eV": {"r²SCAN": 0.5}}, {"form": "D", "emptiest_Mo_site_before_it_was_emptied": {"height_A": 0.0, "neighbours_A": {"Mo": [2.73, 2.73, 2.76, 2.76, 2.77, 2.77, 2.77, 2.77, 3.17, 3.17, 3.17, 3.17, 3.19, 3.19]}, "next_atom_beyond_those_A": 4.46, "Voronoi_volume_A3": 16.2}, "nearest_atom_to_that_site_now_A": 2.62, "over_the_lowest_form_eV": {"r²SCAN": 0.55}}], "formation_energy_eV": {"r²SCAN": 2.7, "PBEsol": 2.69, "RPBE": 2.46}, "main_hops": [{"hop": 1, "between_forms": ["A", "A"], "atoms_that_move_A": [["Mo", 2.64]], "Mo_at_the_top": {"height_A": 1.3, "neighbours_A": {"Mo": [2.63, 2.65, 2.66, 2.78, 2.78, 2.81, 3.07, 3.12, 3.12]}, "next_atom_beyond_those_A": 3.58, "Voronoi_volume_A3": 19.2, "Bader_charge_e": 0.09}, "top_over_its_two_ends_eV": {"r²SCAN": [1.11, 1.11]}, "top_over_the_lowest_form_eV": {"r²SCAN": 1.11}}, {"hop": 2, "between_forms": ["A", "B"], "atoms_that_move_A": [["Mo", 2.65]], "Mo_at_the_top": {"height_A": 1.76, "neighbours_A": {"Mo": [2.64, 2.66, 2.69, 2.7, 2.73, 2.74]}, "next_atom_beyond_those_A": 3.12, "Voronoi_volume_A3": 19.2, "Bader_charge_e": 0.1}, "top_over_its_two_ends_eV": {"r²SCAN": [1.36, 0.9]}, "top_over_the_lowest_form_eV": {"r²SCAN": 1.36}}], "lowest_route_along_[1-10]": {"hops_in_a_repeat": 2, "repeat_A": {"[1-10]": 4.46, "[11-1]": 0.0}, "highest_hop": 2, "migration_barrier_eV": {"r²SCAN": 1.36, "PBEsol": 1.26, "RPBE": 1.21}}, "lowest_route_along_[11-1]": {"hops_in_a_repeat": 1, "repeat_A": {"[1-10]": 0.0, "[11-1]": 2.73}, "highest_hop": 1, "migration_barrier_eV": {"r²SCAN": 1.11, "PBEsol": 1.05, "RPBE": 0.99}}}, {"defect": "the Mo interstitial", "searched": {"PET-MAD": {"starts": 62, "forms": 6, "paths": 81}, "r²SCAN": {"forms": 5, "paths": 5, "further_tops_looked_at": 8}}, "forms": [{"form": "A", "Mo_atom_farthest_off_a_site": {"height_A": 1.16, "neighbours_A": {"Mo": [2.35, 2.36]}, "next_atom_beyond_those_A": 2.69, "Voronoi_volume_A3": 14.7, "from_the_nearest_Mo_site_A": 1.21, "Bader_charge_e": -0.13}, "host_atoms_well_off_their_sites": 3, "over_the_lowest_form_eV": {"r²SCAN": 0.0}}, {"form": "B", "Mo_atom_farthest_off_a_site": {"height_A": 2.42, "neighbours_A": {"Mo": [2.33, 2.42]}, "next_atom_beyond_those_A": 2.7, "Voronoi_volume_A3": 14.8, "from_the_nearest_Mo_site_A": 1.2, "Bader_charge_e": -0.1}, "host_atoms_well_off_their_sites": 3, "over_the_lowest_form_eV": {"r²SCAN": 0.06}}, {"form": "C", "Mo_atom_farthest_off_a_site": {"height_A": 1.44, "neighbours_A": {"Mo": [2.25, 2.34, 2.41, 2.44, 2.63, 2.74, 2.81]}, "next_atom_beyond_those_A": 3.09, "Voronoi_volume_A3": 13.8, "from_the_nearest_Mo_site_A": 1.2, "Bader_charge_e": -0.25}, "host_atoms_well_off_their_sites": 2, "over_the_lowest_form_eV": {"r²SCAN": 1.8}}, {"form": "D", "Mo_atom_farthest_off_a_site": {"height_A": 1.42, "neighbours_A": {"Mo": [2.25, 2.35, 2.42, 2.43, 2.58, 2.71, 2.84]}, "next_atom_beyond_those_A": 3.07, "Voronoi_volume_A3": 13.6, "from_the_nearest_Mo_site_A": 1.24, "Bader_charge_e": -0.27}, "host_atoms_well_off_their_sites": 2, "over_the_lowest_form_eV": {"r²SCAN": 1.81}}, {"form": "E", "Mo_atom_farthest_off_a_site": {"height_A": 2.38, "neighbours_A": {"Mo": [2.25, 2.34, 2.42, 2.44, 2.63, 2.74, 2.81]}, "next_atom_beyond_those_A": 3.09, "Voronoi_volume_A3": 13.8, "from_the_nearest_Mo_site_A": 1.45, "Bader_charge_e": -0.25}, "host_atoms_well_off_their_sites": 8, "over_the_lowest_form_eV": {"r²SCAN": 1.92}}], "formation_energy_eV": {"r²SCAN": 5.24, "PBEsol": 5.25, "RPBE": 4.98}, "main_hops": [{"hop": 1, "between_forms": ["A", "A"], "atoms_that_move_A": [["Mo", 0.94], ["Mo", 0.94], ["Mo", 0.85], ["Mo", 0.82]], "Mo_at_the_top": {"height_A": 1.12, "neighbours_A": {"Mo": [2.27, 2.35, 2.62, 2.62, 2.78, 2.81, 2.81, 2.85, 2.89]}, "next_atom_beyond_those_A": 3.3, "Voronoi_volume_A3": 14.4, "Bader_charge_e": -0.17}, "top": "Its higher end, as no barrier was found between the two.", "top_over_its_two_ends_eV": {"r²SCAN": [0.0, 0.0]}, "top_over_the_lowest_form_eV": {"r²SCAN": 0.0}}, {"hop": 2, "between_forms": ["A", "A"], "atoms_that_move_A": [["Mo", 2.45], ["Mo", 2.45], ["Mo", 1.1], ["Mo", 1.1]], "Mo_at_the_top": {"height_A": 0.67, "neighbours_A": {"Mo": [2.29, 2.3, 2.51, 2.52, 2.61, 2.91, 2.91, 2.97, 2.97]}, "next_atom_beyond_those_A": 3.31, "Voronoi_volume_A3": 14.2, "Bader_charge_e": -0.19}, "top_over_its_two_ends_eV": {"r²SCAN": [1.19, 1.19]}, "top_over_the_lowest_form_eV": {"r²SCAN": 1.19}}], "lowest_route_along_[1-10]": {"hops_in_a_repeat": 2, "repeat_A": {"[1-10]": 8.91, "[11-1]": 0.0}, "highest_hop": 2, "migration_barrier_eV": {"r²SCAN": 1.19, "PBEsol": 1.11, "RPBE": 1.03}}, "lowest_route_along_[11-1]": {"hops_in_a_repeat": 1, "repeat_A": {"[1-10]": 0.0, "[11-1]": 5.46}, "highest_hop": 1, "migration_barrier_eV": {"r²SCAN": 0.0, "PBEsol": 0.0, "RPBE": 0.0}}}], "result": {"in the perfect crystal": {"carried_in_r²SCAN_by": "the Mo vacancy", "activation_energy_eV": {"r²SCAN": 4.42, "PBEsol": 4.22, "RPBE": 3.95}}, "along [1-10]": {"carried_in_r²SCAN_by": "the Mo vacancy", "activation_energy_eV": {"r²SCAN": 4.06, "PBEsol": 3.95, "RPBE": 3.67}}, "along [11-1]": {"carried_in_r²SCAN_by": "the Mo vacancy", "activation_energy_eV": {"r²SCAN": 3.82, "PBEsol": 3.74, "RPBE": 3.46}}, "easiest_direction_less_the_perfect_crystal_eV": {"r²SCAN": -0.6, "PBEsol": -0.49, "RPBE": -0.49}, "agreement": "The methods agree on the sign. In r²SCAN, PBEsol and RPBE the activation energy is lower along the boundary. They span 0.11 eV, or 18% of the largest.", "log10_rates": {"about": "The common logarithm of (kT/h) exp(−E/kT), per second, with that activation energy as E. The prefactor is assumed, and entropies and correlation are left out, so it may be off by a few powers of ten.", "at_100_C": {"easiest direction": {"r²SCAN": -38.7, "PBEsol": -37.6, "RPBE": -33.8, "spread": 4.9}, "perfect crystal": {"r²SCAN": -46.8, "PBEsol": -44.1, "RPBE": -40.5, "spread": 6.3}}, "at_400_C": {"easiest direction": {"r²SCAN": -15.5, "PBEsol": -14.9, "RPBE": -12.8, "spread": 2.7}, "perfect crystal": {"r²SCAN": -19.9, "PBEsol": -18.4, "RPBE": -16.4, "spread": 3.5}}}}, "structures": {"of": "the Mo vacancy, at the boundary, relaxed in r²SCAN", "cell_A": [[8.9117, 0.0, 0.0], [4.4559, 8.186, 0.0], [0.0, 0.0, 25.8702]], "boundary_at_z_A": 12.94, "symbols": "Mo Mo Mo Mo Mo Mo Mo Mo Mo Mo Mo Mo Mo Mo Mo Mo Mo Mo Mo Mo Mo Mo Mo Mo Mo Mo Mo Mo Mo Mo Mo Mo Mo Mo Mo Mo Mo Mo Mo Mo Mo Mo Mo Mo Mo Mo Mo Mo Mo Mo Mo Mo Mo Mo Mo Mo Mo Mo Mo Mo Mo Mo Mo Mo Mo Mo Mo Mo Mo Mo Mo Mo Mo Mo Mo Mo Mo Mo Mo Mo Mo Mo Mo Mo Mo Mo Mo Mo Mo Mo Mo Mo Mo Mo Mo Mo Mo Mo Mo Mo Mo Mo Mo Mo Mo Mo Mo Mo Mo Mo Mo Mo Mo Mo Mo Mo Mo Mo Mo", "lowest_form_A": [[2.23, 0.47, 0.0], [0.0, 2.27, 1.36], [0.0, 2.27, 24.51], [6.68, 0.47, 0.0], [4.46, 2.27, 1.36], [4.46, 2.27, 24.51], [6.68, 3.2, 0.0], [4.46, 5.0, 1.36], [4.46, 5.0, 24.51], [6.68, 5.92, 0.0], [4.46, 7.73, 1.36], [4.46, 7.73, 24.51], [11.14, 3.2, 0.0], [8.91, 5.0, 1.36], [8.91, 5.0, 24.51], [11.14, 5.92, 0.0], [8.91, 7.73, 1.36], [8.91, 7.73, 24.51], [2.23, 1.37, 2.62], [-0.0, 0.45, 3.91], [2.22, 2.27, 5.19], [-0.0, 1.37, 6.48], [2.23, 0.47, 7.78], [-0.0, 2.25, 9.09], [2.21, 1.35, 10.35], [2.23, 2.26, 12.91], [-0.01, 0.46, 14.14], [2.21, 1.36, 15.52], [-0.01, 2.27, 16.79], [2.22, 0.46, 18.09], [-0.0, 1.36, 19.39], [2.22, 2.27, 20.68], [-0.0, 0.45, 21.96], [2.23, 1.37, 23.25], [6.68, 1.37, 2.62], [4.46, 0.45, 3.91], [6.68, 2.28, 5.19], [4.45, 1.36, 6.49], [6.68, 0.47, 7.78], [4.45, 2.28, 9.06], [6.69, 1.35, 10.35], [4.45, 0.45, 11.56], [6.66, 2.26, 12.91], [4.45, 0.45, 14.27], [6.69, 1.36, 15.52], [4.45, 2.28, 16.81], [6.68, 0.46, 18.09], [4.45, 1.37, 19.39], [6.68, 2.27, 20.68], [4.45, 0.45, 21.97], [6.68, 1.37, 23.25], [6.68, 4.1, 2.62], [4.45, 3.18, 3.91], [6.68, 5.0, 5.19], [4.45, 4.1, 6.49], [6.69, 3.19, 7.77], [4.45, 5.01, 9.05], [6.68, 4.08, 10.33], [4.45, 3.22, 11.58], [6.67, 5.0, 12.93], [4.45, 3.17, 14.29], [6.68, 4.09, 15.54], [4.45, 5.01, 16.82], [6.68, 3.19, 18.1], [4.45, 4.09, 19.39], [6.68, 5.0, 20.68], [4.45, 3.18, 21.97], [6.68, 4.1, 23.25], [6.68, 6.83, 2.62], [4.45, 5.9, 3.91], [6.68, 7.73, 5.19], [4.45, 6.83, 6.5], [6.68, 5.92, 7.77], [4.45, 7.75, 9.07], [6.65, 6.83, 10.34], [4.45, 5.97, 11.57], [6.67, 7.72, 12.93], [4.44, 5.91, 14.27], [6.67, 6.82, 15.52], [4.45, 7.74, 16.78], [6.68, 5.92, 18.1], [4.45, 6.83, 19.39], [6.68, 7.73, 20.68], [4.45, 5.9, 21.96], [6.68, 6.83, 23.25], [11.14, 4.1, 2.62], [8.91, 3.18, 3.9], [11.14, 5.01, 5.19], [8.91, 4.09, 6.49], [11.13, 3.19, 7.77], [8.91, 5.02, 9.06], [11.13, 4.08, 10.33], [8.9, 3.15, 11.58], [11.13, 5.0, 12.93], [8.9, 3.19, 14.27], [11.13, 4.09, 15.54], [8.91, 5.02, 16.82], [11.13, 3.19, 18.1], [8.91, 4.09, 19.38], [11.14, 5.0, 20.68], [8.91, 3.18, 21.96], [11.14, 4.1, 23.25], [11.14, 6.83, 2.62], [8.91, 5.9, 3.91], [11.14, 7.73, 5.19], [8.91, 6.82, 6.48], [11.14, 5.92, 7.77], [8.91, 7.73, 9.06], [11.16, 6.82, 10.34], [8.9, 5.89, 11.59], [11.14, 7.72, 12.93], [8.9, 5.93, 14.29], [11.14, 6.82, 15.52], [8.91, 7.74, 16.81], [11.14, 5.92, 18.1], [8.91, 6.82, 19.39], [11.14, 7.73, 20.68], [8.91, 5.9, 21.96], [11.14, 6.83, 23.25]], "top_of_the_easiest_route_A": [[2.23, 0.47, 0.0], [0.0, 2.27, 1.36], [0.0, 2.27, 24.51], [6.68, 0.47, 0.0], [4.46, 2.27, 1.36], [4.46, 2.27, 24.51], [6.68, 3.2, 0.0], [4.46, 5.0, 1.36], [4.46, 5.0, 24.51], [6.68, 5.92, 0.0], [4.46, 7.73, 1.36], [4.46, 7.73, 24.51], [11.14, 3.2, 0.0], [8.91, 5.0, 1.36], [8.91, 5.0, 24.51], [11.14, 5.92, 0.0], [8.91, 7.73, 1.36], [8.91, 7.73, 24.51], [2.23, 1.37, 2.62], [-0.0, 0.44, 3.91], [2.23, 2.26, 5.19], [-0.0, 1.35, 6.48], [2.23, 0.44, 7.76], [-0.0, 2.22, 9.1], [2.2, 1.31, 10.35], [2.22, 2.28, 12.91], [-0.01, 0.53, 14.25], [2.21, 1.4, 15.54], [-0.01, 2.33, 16.8], [2.22, 0.49, 18.1], [-0.0, 1.38, 19.38], [2.23, 2.29, 20.68], [-0.0, 0.46, 21.96], [2.23, 1.38, 23.25], [6.68, 1.37, 2.62], [4.45, 0.44, 3.91], [6.68, 2.26, 5.19], [4.45, 1.34, 6.49], [6.67, 0.44, 7.77], [4.45, 2.26, 9.05], [6.7, 1.31, 10.35], [4.45, 0.48, 11.57], [6.67, 2.28, 12.91], [4.45, 0.49, 14.29], [6.68, 1.4, 15.54], [4.45, 2.32, 16.82], [6.68, 0.49, 18.1], [4.45, 1.39, 19.39], [6.68, 2.29, 20.68], [4.45, 0.46, 21.97], [6.68, 1.38, 23.25], [6.68, 4.1, 2.62], [4.45, 3.16, 3.9], [6.68, 4.98, 5.19], [4.45, 4.08, 6.5], [6.68, 3.16, 7.77], [4.45, 5.01, 9.1], [6.66, 4.06, 10.33], [4.45, 3.19, 11.56], [6.62, 5.04, 12.9], [4.45, 3.22, 14.28], [6.67, 4.13, 15.5], [4.45, 5.04, 16.8], [6.68, 3.22, 18.1], [4.45, 4.12, 19.39], [6.68, 5.02, 20.68], [4.45, 3.19, 21.96], [6.68, 4.11, 23.25], [6.68, 6.82, 2.62], [4.45, 5.89, 3.9], [6.68, 7.71, 5.18], [4.45, 6.81, 6.48], [6.69, 5.89, 7.77], [4.45, 7.68, 9.0], [6.72, 6.78, 10.32], [4.45, 7.71, 11.63], [6.74, 7.76, 12.96], [4.44, 5.96, 14.16], [6.66, 6.86, 15.53], [4.45, 7.76, 16.79], [6.68, 5.94, 18.09], [4.45, 6.84, 19.39], [6.68, 7.74, 20.68], [4.45, 5.92, 21.96], [6.68, 6.84, 23.25], [11.14, 4.09, 2.62], [8.91, 3.17, 3.9], [11.14, 4.99, 5.19], [8.91, 4.06, 6.49], [11.14, 3.16, 7.77], [8.91, 4.96, 9.05], [11.15, 4.05, 10.33], [8.9, 3.1, 11.58], [11.18, 5.04, 12.9], [8.9, 3.27, 14.26], [11.14, 4.13, 15.51], [8.9, 5.05, 16.82], [11.14, 3.22, 18.1], [8.91, 4.12, 19.39], [11.14, 5.02, 20.68], [8.91, 3.19, 21.96], [11.14, 4.11, 23.26], [11.14, 6.82, 2.62], [8.91, 5.89, 3.91], [11.14, 7.71, 5.19], [8.91, 6.79, 6.48], [11.13, 5.89, 7.77], [8.91, 7.71, 9.04], [11.09, 6.78, 10.32], [8.9, 5.86, 11.59], [11.06, 7.76, 12.96], [8.9, 5.95, 14.29], [11.15, 6.86, 15.53], [8.9, 7.77, 16.82], [11.14, 5.94, 18.09], [8.91, 6.85, 19.39], [11.14, 7.75, 20.68], [8.91, 5.92, 21.97], [11.14, 6.84, 23.25]]}, "notes_on_the_results": {"doubts": ["For the Mo interstitial, at the boundary: its highest hop along [1-10] moves 4 atoms at once, by 7.1 Å in all, in a cell only 8.9 Å wide, so its barrier may depend on that width."]}, "run_times": ["search for forms and paths on the learned potential PET-MAD, 3 runs (119 to 129 atoms): 23 to 1,094 s each on 16 vCPUs (AMD EPYC).", "r²SCAN relaxations of forms, paths and saddles in the DFT code, 42 runs (119 to 129 atoms): 190 to 8,907 s each on 8 vCPUs (AMD EPYC, AMD EPYC 9755, Intel Xeon).", "search for forms and paths on the learned potential PET-MAD, 27 runs (119 to 129 atoms): 2 to 1,625 s each on 8 vCPUs (AMD EPYC, Intel Xeon).", "r²SCAN single point, with a search for lower electronic states, in the DFT code, 14 runs (119 to 127 atoms): 33 to 54 s each on one H200.", "PBEsol stresses of the perfect crystal, for its lattice, in the DFT code (1 atoms): 5 s on 16 vCPUs (AMD EPYC).", "PBEsol single point, with a search for lower electronic states, in the DFT code, 8 runs (119 to 127 atoms): 17 to 29 s each on one H200.", "RPBE stresses of the perfect crystal, for its lattice, in the DFT code (1 atoms): 4 s on 16 vCPUs (AMD EPYC).", "RPBE single point, with a search for lower electronic states, in the DFT code, 7 runs (119 to 127 atoms): 15 to 24 s each on one H200.", "r²SCAN single point, with a search for lower electronic states, in the DFT code, 4 runs (127 to 129 atoms): 32 to 34 s each on one H100.", "RPBE single point, with a search for lower electronic states, in the DFT code, 4 runs (127 to 129 atoms): 17 to 18 s each on one H100.", "r²SCAN relaxations of forms, paths and saddles in the DFT code, 2 runs (129 atoms): 15 to 31 s each on one H100.", "PBEsol single point, with a search for lower electronic states, in the DFT code, 3 runs (129 atoms): 21 s each on one H100.", "r²SCAN single point, with a search for lower electronic states, in the DFT code (128 atoms): 265 s on 16 vCPUs (AMD EPYC).", "PBEsol single point, with a search for lower electronic states, in the DFT code (128 atoms): 143 s on 16 vCPUs (AMD EPYC).", "RPBE single point, with a search for lower electronic states, in the DFT code (128 atoms): 108 s on 16 vCPUs (AMD EPYC)."]}